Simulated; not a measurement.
{"material": "P6₃/mmc MoS₂(0001) on R-3c LaAlO₃(0001)", "family": "junctions of semiconductors and insulators", "design": {"substrate": "LaAlO3", "film": "MoS2", "fit": 1}, "method": "One abrupt interface between two stoichiometric slabs in vacuum, at 0 K, with the film strained to the substrate. Indices are on the axes of each space group's standard setting. Each crystal was relaxed beforehand in r²SCAN+rVV10 in VASP. The learned potential PET-MAD ranked its faces and endings, and with D3 chose the arrangement, and but for magnetic metals and some other magnets set the film's thinning and inner displacements and each slab's far face, which DFT holds as they are. r²SCAN+rVV10 in our DFT code (PAW, 480 eV, dipole correction) relaxed up to 6 Å on each side of the interface, and the same atoms of each slab alone, for up to three pairs of endings. The values are those of the pair with the highest work of separation less the cost of its two cuts, which is the potential's less what the bare slabs gain in DFT. Band edges are those of the unstrained bulk crystals in HSE06, plus any spin–orbit shift from r²SCAN in VASP, lined up by the atoms' potentials in each slab's middle, and followed to the interface along any field there.", "check_against_measurements": {"summary": "The valence offsets were compared with published measurements on 103 pairs, whatever face was measured, and the conduction offsets on 40, many of them derived from measured gaps. They were 0.91 and 0.93 eV off (root mean square). Half of the valence offsets were within 0.38 eV, but 19 missed by over 1 eV, and the worst by 3.9 eV. Sorted afterwards, those with a face that is said to be made neutral by a partly filled plane, or with a warning of a field, did no better than predicting no change, and those with a gap of over 6 eV were about 1.2 eV off. The work and the dipole are unchecked. About a fifth of the library was added after this comparison: most of its magnets, ordered alloys and semimetals, every crystal of over 24 atoms, and those with Pr, Nd or a noble gas.", "properties": {"valence offset": {"bar": "missed, with a mean error in a change of 0.92 eV, against a bar of 0.35 and 1.76 for predicting no change", "least_change_taken_as_resolved": "0.95 eV"}, "conduction offset": {"bar": "missed, with a mean error in a change of 0.70 eV, against a bar of 0.35 and 1.42 for predicting no change", "least_change_taken_as_resolved": "0.95 eV"}}}, "warnings": ["Nothing tests how far the two crystals would react in time, or whether this interface could be grown. Other faces, endings or oxygen contents can give very different values."], "caution": "Some of these results are doubtful; see the notes after them.", "substrate": {"formula": "LaAlO3", "space_group": "R-3c", "lattice_lengths_A": [5.35, 5.35, 13.066], "face": "(0001)", "cells_in_the_ending": 2, "outer_planes_before_relaxing": "LaO₃, Al₂ at 1.1 Å, La₂O₆ at 2.2 Å", "on_the_relaxed_bare_face": "each element's outermost atom lies at a depth of 0.0 Å for O, 0.2 Å for La and 1.4 Å for Al", "hse06_gap_eV": 5.24, "r2scan_rvv10_gap_without_spin_orbit_coupling_eV": 4.34, "spin_orbit_coupling_included": true, "bare_ionisation_energy_eV": 7.07, "bare_electron_affinity_eV": 1.82}, "film": {"formula": "MoS2", "space_group": "P6_3/mmc", "lattice_lengths_A": [3.175, 3.175, 12.402], "face": "(0001)", "cells_in_the_ending": 1, "outer_planes_before_relaxing": "S, Mo at 1.6 Å", "on_the_relaxed_bare_face": "each element's outermost atom lies at a depth of 0.0 Å for S and 1.6 Å for Mo", "note": "The lattice lengths are the unstrained crystal's, and the bare levels the strained film's.", "hse06_gap_eV": 1.45, "r2scan_rvv10_gap_without_spin_orbit_coupling_eV": 1.01, "spin_orbit_coupling_included": true, "bare_ionisation_energy_eV": 5.59, "bare_electron_affinity_eV": 4.15}, "fit": "6 cells of MoS₂(0001) on 2 of LaAlO₃(0001), with [1-100] along [2-1-10], in 49.6 Å² and 162 atoms; the film is strained by −2.7% and −2.7% in the plane and +1.8% along its normal", "values": {"valence_offset_eV": 1.55, "conduction_offset_eV": -2.25, "work_of_separation_J_per_m2": 0.38, "shortest_distance_across_A": 2.99, "interface_dipole_eV": 0.08, "alignment": "straddling (type I), with the lower conduction edge in MoS₂ and the higher valence edge in MoS₂"}, "standard_errors": {}, "definitions": {"valence_offset_eV": "The film's valence edge less the substrate's.", "conduction_offset_eV": "The film's conduction edge less the substrate's.", "work_of_separation_J_per_m2": "The energy to part the interface into two relaxed slabs, with the film still strained.", "shortest_distance_across_A": "The shortest distance between an atom of the substrate and one of the film.", "interface_dipole_eV": "How far joining raises the film's levels against the substrate's, from where a common vacuum level puts them."}, "search": ["the learned potential PET-MAD, with D3's dispersion, relaxed 32 placings, and has a work of separation of 0.49 J/m² for this one", "LaAlO₃(0001) is made neutral by a partly filled outer plane, and ends, before relaxing and in 2 cells of its face, in LaO₃, Al₂ at 1.1 Å, La₂O₆ at 2.2 Å", "MoS₂ ends, before relaxing and in one cell of its face, in S, Mo at 1.6 Å"], "other_endings": [], "bonding": "shortest distance across 2.99 Å (S–O, the film's atom first); contacts within 1.17 times their covalent radii and 0.7 Å of both atoms' shortest: S–La 6.1 per nm² at 3.24–3.34 Å", "structure": {"cell_A": [[-2.675, 4.633, 0.0], [-8.024, -4.633, 0.0], [0.0, 0.0, 57.6]], "symbols": "La O O O Al Al La O O O La O O O Al Al La O O O La O O O Al Al La O O O La O O O Al Al La O O O La O O O Al Al La O O O La O O O Al Al La O O O La O O O Al Al La O O O La O O O Al Al La O O O La O O O Al Al O O La O S Mo S S Mo S S Mo S S Mo S S Mo S S Mo S S Mo S S Mo S S Mo S S Mo S S Mo S S Mo S S Mo S S Mo S S Mo S S Mo S S Mo S S Mo S S Mo S S Mo S S Mo S S Mo S S Mo S S Mo S", "substrate_atoms": 90, "positions_from_the_learned_potential_A": [[-5.33, -2.93, 6.78], [-9.3, -0.27, 7.08], [-6.59, -0.94, 6.94], [-5.95, 2.6, 6.52], [-5.38, 3.04, 8.06], [-8.06, -1.29, 7.96], [-10.66, -0.0, 8.94], [-4.15, -2.18, 8.98], [-6.78, -2.53, 8.92], [-7.77, -0.01, 9.19], [-5.39, -0.01, 9.02], [-9.33, -2.22, 8.94], [-4.11, 2.17, 8.91], [-2.52, -0.04, 8.86], [-5.38, -3.07, 10.1], [-2.65, 1.53, 9.91], [-2.63, -1.51, 11.2], [-9.31, 0.68, 11.18], [-6.61, 1.01, 11.21], [-5.56, -1.49, 11.11], [-8.07, -1.58, 11.15], [-3.94, 0.64, 11.1], [-1.3, 0.87, 11.14], [-2.8, 3.09, 11.1], [-8.02, -4.63, 12.22], [-5.36, 0.02, 12.23], [-5.35, -3.09, 13.32], [-1.41, -0.64, 13.32], [-4.09, -0.9, 13.32], [-5.2, 1.54, 13.32], [-2.67, 1.54, 13.32], [-6.76, -0.64, 13.32], [-9.44, -0.9, 13.32], [-7.87, -3.09, 13.32], [-2.67, -1.54, 14.4], [-8.02, -1.54, 14.4], [-2.67, 4.63, 15.49], [-6.61, 2.19, 15.49], [-3.94, 2.45, 15.49], [-2.83, -0.0, 15.49], [-5.35, -0.0, 15.49], [-1.26, 2.19, 15.49], [-6.61, -2.19, 15.49], [-8.17, -0.0, 15.49], [-5.35, -3.09, 16.58], [-2.67, 1.54, 16.58], [-2.67, -1.54, 17.67], [-6.76, -3.73, 17.67], [-1.41, 0.64, 17.67], [-2.52, 3.09, 17.67], [-8.02, -1.54, 17.67], [-4.09, 0.9, 17.67], [-6.76, 0.64, 17.67], [-5.2, -1.54, 17.67], [-0.0, -0.0, 18.76], [-5.35, -0.0, 18.76], [-5.35, -3.09, 19.85], [-3.94, 3.73, 19.85], [-9.29, -0.64, 19.85], [-8.17, -3.09, 19.85], [-2.67, 1.54, 19.85], [-6.61, -0.9, 19.85], [-3.94, -0.64, 19.85], [-5.5, 1.54, 19.85], [-5.34, 3.07, 20.95], [-8.03, -1.55, 20.96], [-7.98, -4.59, 22.02], [-4.09, -2.18, 22.06], [-6.73, -2.41, 22.04], [-7.9, 0.0, 22.06], [-5.39, -0.02, 21.98], [-1.4, 2.41, 21.97], [-4.1, 2.06, 21.94], [-2.46, -0.06, 22.05], [-5.38, -3.08, 23.25], [-2.65, 1.52, 23.07], [-5.31, 3.1, 24.17], [-9.39, 0.66, 24.22], [-6.59, 0.91, 24.23], [-5.51, -1.52, 24.33], [-8.07, -1.54, 24.26], [-3.88, 0.62, 24.15], [-1.23, 1.0, 24.24], [-2.94, 3.11, 23.94], [-2.67, 4.38, 25.19], [-5.32, 0.06, 25.09], [-1.49, -0.64, 26.16], [-4.81, 0.58, 26.61], [-2.7, 1.39, 26.52], [-9.46, -1.28, 26.08], [-5.28, -0.15, 51.08], [-3.5, -0.15, 49.5], [-5.28, -0.15, 47.92], [-3.49, -0.15, 44.87], [-5.28, -0.15, 43.29], [-3.49, -0.15, 41.71], [-5.28, -0.15, 38.57], [-3.49, -0.15, 36.99], [-5.28, -0.15, 35.41], [-3.49, -0.16, 32.39], [-5.28, -0.16, 30.8], [-3.48, -0.18, 29.24], [-7.95, -1.69, 51.08], [-6.17, -1.7, 49.5], [-7.95, -1.7, 47.92], [-6.17, -1.69, 44.87], [-7.95, -1.69, 43.29], [-6.17, -1.7, 41.71], [-7.95, -1.7, 38.57], [-6.17, -1.7, 36.99], [-7.95, -1.7, 35.41], [-6.17, -1.7, 32.39], [-7.94, -1.69, 30.8], [-6.16, -1.7, 29.21], [-7.95, 1.39, 51.08], [-6.17, 1.39, 49.5], [-7.95, 1.39, 47.92], [-6.17, 1.39, 44.87], [-7.95, 1.39, 43.29], [-6.17, 1.39, 41.71], [-7.95, 1.39, 38.57], [-6.17, 1.39, 36.99], [-7.95, 1.39, 35.41], [-6.17, 1.38, 32.39], [-7.95, 1.38, 30.81], [-6.18, 1.39, 29.23], [-2.6, 1.39, 51.08], [-0.82, 1.39, 49.5], [-2.6, 1.39, 47.92], [-0.82, 1.39, 44.87], [-2.6, 1.39, 43.29], [-0.82, 1.39, 41.71], [-2.6, 1.39, 38.57], [-0.82, 1.39, 36.99], [-2.6, 1.39, 35.41], [-8.82, -3.25, 32.38], [-2.58, 1.38, 30.82], [-8.82, -3.25, 29.22], [-2.6, 4.48, 51.08], [-8.85, -0.15, 49.5], [-2.6, 4.48, 47.92], [-8.84, -0.15, 44.87], [-2.6, 4.48, 43.29], [-8.84, -0.15, 41.71], [-2.6, 4.48, 38.57], [-8.84, -0.15, 36.99], [-2.6, 4.48, 35.41], [-8.84, -0.16, 32.39], [-10.6, -0.16, 30.8], [-8.83, -0.15, 29.22], [-5.28, 2.94, 51.08], [-3.5, 2.94, 49.5], [-5.28, 2.94, 47.92], [-3.49, 2.94, 44.87], [-5.28, 2.94, 43.29], [-3.49, 2.94, 41.71], [-5.28, 2.94, 38.57], [-3.49, 2.94, 36.99], [-5.28, 2.94, 35.41], [-3.47, 2.93, 32.39], [-5.27, 2.91, 30.82], [-3.48, 2.93, 29.24]], "relaxed_positions_A": [[-5.33, -2.93, 6.78], [-9.3, -0.27, 7.08], [-6.59, -0.94, 6.94], [-5.95, 2.6, 6.52], [-5.38, 3.04, 8.06], [-8.06, -1.29, 7.96], [-10.66, -0.0, 8.94], [-4.15, -2.18, 8.98], [-6.78, -2.53, 8.92], [-7.77, -0.01, 9.19], [-5.39, -0.01, 9.02], [-9.33, -2.22, 8.94], [-4.11, 2.17, 8.91], [-2.52, -0.04, 8.86], [-5.38, -3.07, 10.1], [-2.65, 1.53, 9.91], [-2.63, -1.51, 11.2], [-9.31, 0.68, 11.18], [-6.61, 1.01, 11.21], [-5.56, -1.49, 11.11], [-8.07, -1.58, 11.15], [-3.94, 0.64, 11.1], [-1.3, 0.87, 11.14], [-2.8, 3.09, 11.1], [-8.02, -4.63, 12.22], [-5.36, 0.02, 12.23], [-5.35, -3.09, 13.32], [-1.41, -0.64, 13.32], [-4.09, -0.9, 13.32], [-5.2, 1.54, 13.32], [-2.67, 1.54, 13.32], [-6.76, -0.64, 13.32], [-9.44, -0.9, 13.32], [-7.87, -3.09, 13.32], [-2.67, -1.54, 14.4], [-8.02, -1.54, 14.4], [-2.67, 4.63, 15.49], [-6.61, 2.19, 15.49], [-3.94, 2.45, 15.49], [-2.83, 0.0, 15.49], [-5.35, 0.0, 15.49], [-1.26, 2.19, 15.49], [-6.61, -2.19, 15.49], [-8.17, 0.0, 15.49], [-5.35, -3.09, 16.58], [-2.67, 1.54, 16.58], [-2.67, -1.54, 17.67], [-6.76, -3.73, 17.67], [-1.41, 0.64, 17.67], [-2.52, 3.09, 17.67], [-8.02, -1.54, 17.67], [-4.09, 0.9, 17.67], [-6.76, 0.64, 17.67], [-5.2, -1.54, 17.67], [0.0, 0.0, 18.76], [-5.35, 0.0, 18.76], [-5.35, -3.09, 19.85], [-3.94, 3.73, 19.85], [-9.29, -0.64, 19.85], [-8.17, -3.09, 19.85], [-2.67, 1.54, 19.85], [-6.61, -0.9, 19.85], [-3.94, -0.64, 19.85], [-5.5, 1.54, 19.85], [-5.34, 3.07, 20.95], [-8.03, -1.55, 20.95], [-7.98, -4.6, 22.02], [-4.09, -2.18, 22.08], [-6.73, -2.41, 22.05], [-7.91, 0.0, 22.07], [-5.39, -0.03, 21.98], [-1.4, 2.41, 21.99], [-4.1, 2.07, 21.96], [-2.46, -0.06, 22.07], [-5.38, -3.08, 23.25], [-2.65, 1.52, 23.08], [-5.32, 3.09, 24.18], [-9.39, 0.66, 24.23], [-6.59, 0.9, 24.24], [-5.5, -1.52, 24.35], [-8.06, -1.54, 24.25], [-3.88, 0.62, 24.18], [-1.23, 1.0, 24.26], [-2.94, 3.1, 23.97], [-2.67, 4.39, 25.2], [-5.32, 0.06, 25.11], [-1.47, -0.64, 26.2], [-4.82, 0.6, 26.63], [-2.69, 1.41, 26.47], [-9.46, -1.25, 26.11], [-5.26, -0.16, 51.18], [-3.48, -0.16, 49.59], [-5.26, -0.16, 48.01], [-3.47, -0.16, 44.97], [-5.26, -0.16, 43.39], [-3.47, -0.16, 41.81], [-5.26, -0.16, 38.67], [-3.47, -0.16, 37.09], [-5.26, -0.16, 35.5], [-3.46, -0.17, 32.38], [-5.25, -0.16, 30.79], [-3.46, -0.18, 29.23], [-7.93, -1.7, 51.18], [-6.15, -1.7, 49.59], [-7.93, -1.7, 48.01], [-6.15, -1.7, 44.97], [-7.93, -1.7, 43.39], [-6.15, -1.7, 41.81], [-7.93, -1.71, 38.67], [-6.15, -1.71, 37.09], [-7.93, -1.7, 35.5], [-6.14, -1.7, 32.37], [-7.91, -1.7, 30.78], [-6.13, -1.7, 29.2], [-7.93, 1.39, 51.18], [-6.15, 1.38, 49.59], [-7.93, 1.39, 48.01], [-6.15, 1.39, 44.97], [-7.93, 1.39, 43.39], [-6.15, 1.38, 41.81], [-7.93, 1.38, 38.67], [-6.15, 1.38, 37.09], [-7.93, 1.38, 35.5], [-6.14, 1.38, 32.38], [-7.92, 1.39, 30.79], [-6.14, 1.38, 29.21], [-2.58, 1.39, 51.18], [-0.8, 1.38, 49.59], [-2.58, 1.39, 48.01], [-0.8, 1.39, 44.97], [-2.58, 1.39, 43.39], [-0.8, 1.38, 41.81], [-2.58, 1.38, 38.67], [-0.8, 1.38, 37.09], [-2.58, 1.38, 35.5], [-8.8, -3.25, 32.37], [-2.56, 1.38, 30.8], [-8.8, -3.25, 29.2], [-2.58, 4.47, 51.18], [-8.83, -0.16, 49.59], [-2.58, 4.47, 48.01], [-8.82, -0.16, 44.97], [-2.58, 4.47, 43.39], [-8.82, -0.16, 41.81], [-2.58, 4.47, 38.67], [-8.82, -0.16, 37.09], [-2.58, 4.47, 35.5], [-8.81, -0.16, 32.37], [-10.58, -0.16, 30.79], [-8.8, -0.15, 29.2], [-5.26, 2.93, 51.18], [-3.48, 2.93, 49.59], [-5.26, 2.93, 48.01], [-3.47, 2.93, 44.97], [-5.26, 2.93, 43.39], [-3.47, 2.93, 41.81], [-5.26, 2.93, 38.67], [-3.47, 2.93, 37.09], [-5.26, 2.93, 35.5], [-3.45, 2.93, 32.38], [-5.24, 2.92, 30.8], [-3.46, 2.92, 29.22]], "largest_force_eV_per_A": 0.014}, "notes_on_the_results": {"warnings": ["LaAlO₃'s bare levels, and so the dipole, are those of its partly filled plane, and may be far from a real surface's. So may the line-up, where the crystals hardly bond."]}, "run_times": ["structure search with the learned potential PET-MAD and D3 (162 atoms): 509 s on 16 vCPUs (AMD EPYC).", "r²SCAN+rVV10 potentials and edges of a bulk crystal in our DFT code, 2 runs (6 to 10 atoms): 5 to 9 s each on 16 vCPUs (Intel Xeon).", "HSE06 band edges of a bulk crystal in our DFT code, 2 runs (6 to 10 atoms): 6 s each on 16 vCPUs (AMD EPYC).", "r²SCAN+rVV10 relaxation of a slab in our DFT code, 3 runs (72 to 162 atoms): 51 to 423 s each on 16 vCPUs (AMD EPYC, Intel Xeon).", "r²SCAN+rVV10 single point of a slab in our DFT code, 3 runs (72 to 162 atoms): 22 to 370 s each on 16 vCPUs (AMD EPYC)."]}